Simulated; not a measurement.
{"property": "segregation of a dopant, solute or vacancy to a planar fault", "host": "InN", "host_structure": "wurtzite", "fault": "I2 stacking fault on (0 0 0 1)", "guest": "C on a site of N, at a charge of −1", "series": ["Guests on sites of N at the I2 stacking fault on (0 0 0 1) in wurtzite InN"], "definition": "A segregation energy is that of the cell with the guest at a site, less that with it at the reference, 11.1 Å from the fault's middle. A negative one means that the fault binds the guest. The cell has a uniform background of opposite charge, and no free carriers. The record is for this charge alone, which needn't be the stable one. The fault is polar: in r²SCAN an electron's potential energy steps by −0.19 eV across it, as the height rises towards the cation face. So a negative guest lies 0.190 eV higher anywhere below the fault, until free carriers screen the step. Its energies are shifted to count from the crystal on the other side, with the repeated cell's own field taken out. Every method takes r²SCAN's step, so they agree more than they otherwise would.", "method": "r²SCAN, with plane waves and PAW, in a fixed periodic cell of 192 sites, in which the faults lie 23 Å apart and the guest 12.3 Å from its images. The learned potential PET-MAD, which knows no charge, relaxed 24 starts, with the guest or its neighbours pushed off each site. r²SCAN relaxed every atom, from each ideal site, shaken and without symmetry. The plane waves faded out smoothly about a cutoff of 510 eV, with Gaussian smearing of 0.01 eV, and energies are taken to zero width. The k-mesh was 2×2×1, shifted off Γ. The DFT code's search for lower electronic states ran on each final structure, and included magnetic ones. HSE06 and PBEsol repeated the main sites as single points on r²SCAN's structures, at 480 and 480 eV. The structures were scaled by 0.998 for PBEsol, which brings the pure host to that functional's own volume. There is no spin–orbit coupling, and no vibration or temperature. Neighbours are listed out to 2.64 Å, or to 1.22 times the nearest one's distance if that is more.", "known_errors": "No segregation energy has been checked against a measurement. Wider or longer cells moved ten guests' energies by 0.003 eV (3%) on average, and at most by 0.019. A search with about three times the starts, and harder shakes, changed one of 32 cases drawn at random by over 0.01 eV: an interstitial H, by 0.08. None of those guests had a lone pair.", "segregation_energy_on_the_site_nearest_the_fault's_middle_eV": {"r2SCAN": 0.06, "HSE06": 0.06, "PBEsol": 0.062}, "agreement": "The methods agree on the sign. They span 0.002, or 3% of their mean size.", "lowest_site_near_the_fault": {"height_ang": 2.52, "segregation_energy_eV": {"r2SCAN": -0.017, "HSE06": -0.022, "PBEsol": -0.009}}, "sites": [{"height_ang": -0.35, "segregation_energy_eV": {"r2SCAN": 0.06, "HSE06": 0.06, "PBEsol": 0.062}, "r2SCAN": {"without_the_guest": {"stacking": "cubic", "neighbours_ang": "3 In at 2.166, 1 In at 2.174", "bader_charge_e": -1.53}, "neighbours_ang": "3 In at 2.152, 1 In at 2.159", "move_off_the_site_ang": 0.01, "bader_charge_e": -1.48, "gap_on_a_mesh_that_misses_the_band_edges_eV": 0.93}}, {"height_ang": 2.52, "segregation_energy_eV": {"r2SCAN": -0.017, "HSE06": -0.022, "PBEsol": -0.009}, "r2SCAN": {"without_the_guest": {"stacking": "cubic", "neighbours_ang": "3 In at 2.164, 1 In at 2.174", "bader_charge_e": -1.54}, "neighbours_ang": "3 In at 2.151, 1 In at 2.159", "move_off_the_site_ang": 0.01, "bader_charge_e": -1.5, "gap_on_a_mesh_that_misses_the_band_edges_eV": 1.0}}, {"height_ang": -3.22, "segregation_energy_eV": {"r2SCAN": 0.169}, "r2SCAN": {"without_the_guest": {"stacking": "hexagonal", "neighbours_ang": "4 In at 2.165", "bader_charge_e": -1.54}, "neighbours_ang": "3 In at 2.150, 1 In at 2.157", "move_off_the_site_ang": 0.01, "bader_charge_e": -1.5, "gap_on_a_mesh_that_misses_the_band_edges_eV": 0.84}}, {"height_ang": 5.39, "segregation_energy_eV": {"r2SCAN": -0.003}, "r2SCAN": {"without_the_guest": {"stacking": "hexagonal", "neighbours_ang": "3 In at 2.162, 1 In at 2.168", "bader_charge_e": -1.55}, "neighbours_ang": "3 In at 2.148, 1 In at 2.156", "move_off_the_site_ang": 0.01, "bader_charge_e": -1.51, "gap_on_a_mesh_that_misses_the_band_edges_eV": 0.96}}, {"height_ang": -8.95, "segregation_energy_eV": {"r2SCAN": 0.19}, "r2SCAN": {"without_the_guest": {"stacking": "hexagonal", "neighbours_ang": "3 In at 2.163, 1 In at 2.168", "bader_charge_e": -1.55}, "neighbours_ang": "3 In at 2.148, 1 In at 2.156", "move_off_the_site_ang": 0.01, "bader_charge_e": -1.51, "gap_on_a_mesh_that_misses_the_band_edges_eV": 0.83}}, {"height_ang": 11.12, "role": "the reference", "stands_at_eV": 0.0, "r2SCAN": {"without_the_guest": {"stacking": "hexagonal", "neighbours_ang": "3 In at 2.163, 1 In at 2.168", "bader_charge_e": -1.55}, "neighbours_ang": "3 In at 2.148, 1 In at 2.156", "move_off_the_site_ang": 0.01, "bader_charge_e": -1.51, "gap_on_a_mesh_that_misses_the_band_edges_eV": 0.86}}], "clean_fault_r2SCAN": {"energy_mJ_per_m2": 83.4, "expansion_along_the_normal_ang": 0.038, "volume_for_each_site_ang3": 15.62}, "perfect_crystal_r2SCAN": {"space_group": "P6_3mc (186)", "unstrained_cell_to_which_the_indices_refer": {"a_ang": 3.548, "b_ang": 3.548, "c_ang": 5.722, "alpha": 90.0, "beta": 90.0, "gamma": 120.0}, "bulk_modulus_at_fixed_shape_and_sites_GPa": 140, "unstrained_gap_eV": 0.08}, "structures_r2SCAN": {"about": "The atoms are those nearest the guest, in Å from it, with z along the fault's normal.", "cell_ang": [[10.643, -6.145, 0.0], [0.0, 12.289, 0.0], [-1.774, -1.024, 22.926]], "at_a_height_of_-0.35_ang": ["C 0.000 0.000 0.000", "In 1.763 1.018 0.695", "In -0.001 -2.037 0.696", "In -1.764 1.017 0.696", "In 0.000 0.000 -2.159", "N 0.000 2.061 -2.905", "N 1.784 -1.030 -2.905", "N -1.785 -1.030 -2.905", "N 1.794 1.035 2.899", "N -0.001 -2.073 2.900", "N -1.795 1.035 2.900", "N 1.795 3.093 0.001", "N 3.576 0.008 0.001", "N 1.780 -3.101 0.001", "N -1.795 3.092 0.001", "N -1.781 -3.102 0.001", "N -3.577 0.008 0.001"], "at_the_reference": ["C 0.000 0.000 0.000", "In -1.763 -1.018 0.685", "In 0.001 2.036 0.686", "In 1.763 -1.017 0.686", "In 0.000 0.000 -2.156", "In 0.000 0.000 3.512", "N -1.792 -1.034 2.881", "N 0.001 2.070 2.881", "N 1.793 -1.034 2.881", "N -1.782 -1.029 -2.907", "N 1.783 -1.029 -2.907", "N 0.000 2.059 -2.907", "N 1.797 -3.091 -0.003", "N -1.797 -3.092 -0.003", "N -3.576 -0.010 -0.003", "N -1.778 3.102 -0.003", "N 1.779 3.103 -0.003", "N 3.576 -0.010 -0.003"]}, "run_times": ["r²SCAN relaxation of the perfect crystal, in the DFT code (4 atoms): 14 s on 8 vCPUs (AMD EPYC).", "r²SCAN relaxation of a fault, with single points of it and of the perfect crystal, in the DFT code, 2 runs (16 to 36 atoms): 78 to 188 s each on 16 vCPUs (AMD EPYC).", "a search of a guest's sites and forms on the learned potential PET-MAD (192 atoms): 70 s on 16 vCPUs (Intel Xeon).", "r²SCAN runs of the wide cell without a guest, in the DFT code, 2 runs (192 atoms): 18 to 160 s each on 16 vCPUs (AMD EPYC).", "r²SCAN relaxation and single point of a guest at one site, in the DFT code, 6 runs (192 atoms): 509 to 847 s each on 16 vCPUs (Intel Xeon).", "HSE06 single points on r²SCAN's structures, in the DFT code (192 atoms): 2,732 s on 32 vCPUs (AMD EPYC 9755).", "PBEsol search for the perfect crystal's volume, in the DFT code (4 atoms): 5 s on 8 vCPUs (AMD EPYC).", "PBEsol single points on r²SCAN's structures, in the DFT code, 3 runs (192 atoms): 321 to 490 s each on 16 vCPUs (AMD EPYC 9755, Intel Xeon 6975P-C)."]}